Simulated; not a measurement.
{"material": "amorphous Ge₂₉Sb₉S₆₂", "family": "chalcogenide glasses", "design": {"Ge": 29, "As": 0, "Sb": 9, "Si": 0, "Ga": 0, "chalcogens": {"S": 100}}, "nominal_atomic_percent": {"Ge": 29, "Sb": 9, "S": 62.0}, "method": "One small cell of this glass, which a learned potential quenched from the melt. r²SCAN-D3 in the DFT code relaxed the atoms without spin, in a cell whose volume the potential had set, and HSE06 was run on the result. A gap lies between a cell's highest filled and lowest empty levels at Γ. The gap without tail states leaves about four orbitals per hundred atoms out of each band. The formation energy is from the elements' crystals, with no correction. The quench is many orders of magnitude faster than any real melt's, and the glass has no hydrogen or pores, so a deposited film may be denser or lighter. This composition may crystallise or unmix when it is really melted. In tests r²SCAN-D3 lowered the potential's resting cells by 20 to 75 meV/atom, so the potential's structures are approximate.", "check_against_measurements": "None of these values has been checked against measurements.", "atoms_in_the_cell": {"Ge": 23, "S": 50, "Sb": 8}, "shows_crystalline_order": false, "formation_energy_ev_per_atom": -0.251, "r2scan_gap_ev": 1.044, "r2scan_gap_without_tail_states_ev": 2.256, "hse06_gap_ev": 1.411, "hse06_gap_without_tail_states_ev": 2.826, "relaxation": {"converged": true, "steps": 19, "energy_change_ev": -2.187, "largest_force_left_ev_per_angstrom": 0.051}, "structure_from_the_learned_potential": {"cubic_cell_side_angstrom": 13.142, "positions_angstrom": {"Ge": [[12.08, 12.782, 10.945], [12.024, 5.317, 10.929], [2.457, 13.072, 5.634], [12.174, 1.925, 4.886], [5.266, 11.396, 4.265], [6.198, 7.402, 9.183], [8.787, 2.183, 5.687], [3.691, 1.408, 8.748], [5.914, 3.85, 7.598], [0.132, 4.971, 4.013], [9.485, 11.83, 9.385], [5.011, 6.68, 6.054], [12.136, 6.246, 8.628], [6.768, 5.315, 12.121], [8.906, 5.49, 5.101], [12.03, 8.036, 13.014], [11.474, 9.379, 9.977], [12.308, 12.079, 4.897], [4.288, 11.769, 1.442], [6.657, 5.651, 2.38], [0.892, 5.294, 0.787], [3.554, 8.794, 8.715], [0.588, 1.981, 8.767]], "S": [[2.999, 4.855, 1.333], [11.0, 3.341, 10.65], [5.198, 4.042, 11.191], [9.544, 9.899, 11.039], [4.165, 6.625, 9.493], [1.086, 11.131, 5.427], [6.936, 1.109, 12.831], [0.576, 1.091, 10.964], [9.067, 1.762, 7.85], [4.112, 4.718, 6.377], [0.897, 4.805, 11.768], [12.035, 11.411, 9.08], [9.965, 0.355, 10.916], [4.411, 11.873, 6.223], [6.09, 6.794, 0.531], [10.881, 8.097, 8.268], [5.294, 1.616, 7.261], [2.035, 6.226, 4.27], [7.77, 6.63, 10.57], [10.68, 10.604, 4.608], [8.813, 5.726, 2.778], [10.747, 9.137, 1.298], [10.739, 6.36, 12.438], [5.845, 3.577, 2.205], [8.399, 0.405, 4.422], [3.763, 10.264, 3.006], [0.042, 8.697, 11.189], [5.307, 10.85, 12.842], [10.385, 3.239, 4.47], [1.02, 6.411, 7.681], [3.75, 8.463, 6.337], [2.554, 3.225, 9.224], [5.421, 13.126, 2.812], [6.988, 6.953, 7.115], [11.156, 4.614, 7.433], [12.394, 11.678, 12.836], [11.853, 6.535, 4.698], [0.547, 7.467, 1.272], [12.642, 4.098, 2.049], [8.517, 4.193, 12.842], [11.757, 0.433, 6.495], [2.02, 0.03, 8.068], [0.715, 3.284, 5.378], [7.174, 3.731, 5.406], [4.701, 0.494, 10.579], [5.754, 9.568, 9.185], [2.583, 12.728, 0.38], [5.566, 6.998, 3.838], [7.125, 10.194, 4.533], [12.549, 0.455, 3.244]], "Sb": [[3.375, 11.564, 11.48], [8.725, 11.572, 5.841], [10.054, 11.149, 0.11], [7.928, 2.517, 1.415], [4.732, 2.118, 12.686], [9.356, 3.996, 8.945], [3.356, 7.139, 2.173], [0.618, 7.811, 5.698]]}}, "structure_relaxed_by_dft": {"cubic_cell_side_angstrom": 13.142, "positions_angstrom": {"Ge": [[11.964, 12.973, 11.387], [11.983, 5.465, 10.802], [2.647, 13.028, 5.5], [12.121, 1.824, 4.707], [5.538, 11.146, 4.238], [5.807, 7.7, 9.394], [8.859, 2.197, 5.794], [3.75, 1.264, 8.632], [5.971, 3.795, 7.682], [13.127, 5.012, 3.837], [9.096, 12.22, 10.01], [4.972, 6.625, 6.206], [11.884, 6.531, 8.571], [6.589, 5.4, 12.088], [8.53, 5.857, 4.981], [12.207, 7.941, 13.067], [11.247, 9.632, 10.166], [12.478, 12.027, 4.717], [4.716, 11.373, 1.326], [6.545, 5.545, 2.433], [0.95, 5.365, 0.582], [3.28, 9.105, 8.452], [0.639, 1.728, 8.855]], "S": [[2.843, 4.499, 1.304], [11.203, 3.424, 10.44], [5.01, 4.214, 11.109], [9.368, 10.022, 11.38], [3.74, 7.074, 9.626], [1.27, 11.084, 5.047], [6.713, 1.09, 12.891], [0.656, 0.942, 11.119], [9.416, 1.81, 7.907], [4.161, 4.645, 6.445], [0.898, 5.024, 11.534], [11.504, 11.768, 9.397], [9.891, 0.608, 11.589], [4.513, 11.692, 6.075], [5.931, 6.772, 0.647], [10.644, 8.446, 8.406], [5.311, 1.572, 7.167], [1.953, 6.019, 4.326], [7.444, 6.995, 10.769], [10.791, 10.585, 4.506], [8.737, 5.43, 2.647], [10.901, 8.969, 1.454], [10.683, 6.495, 12.255], [5.795, 3.464, 2.134], [8.22, 0.374, 4.704], [4.34, 9.802, 2.862], [13.054, 8.967, 11.174], [5.702, 10.565, 12.619], [10.345, 3.1, 4.387], [0.792, 6.66, 7.758], [3.62, 8.345, 6.121], [2.612, 2.963, 9.382], [5.843, 12.74, 2.666], [6.765, 6.985, 7.469], [10.684, 5.127, 7.331], [12.336, 11.696, 13.129], [11.792, 6.615, 4.533], [1.125, 7.554, 0.986], [12.451, 4.409, 1.78], [8.404, 4.247, 12.568], [11.942, 0.337, 6.355], [2.19, 12.956, 7.988], [0.6, 3.265, 5.101], [7.258, 3.701, 5.531], [4.897, 0.372, 10.463], [5.543, 9.877, 9.088], [2.947, 12.323, 0.375], [6.34, 6.841, 4.269], [7.445, 10.053, 4.691], [12.502, 0.405, 3.046]], "Sb": [[3.776, 11.359, 11.36], [8.973, 11.54, 5.927], [10.06, 11.007, 0.503], [7.937, 2.63, 1.242], [4.554, 2.107, 12.398], [9.274, 4.038, 9.035], [3.548, 6.628, 2.228], [0.668, 7.79, 5.537]]}}, "run_times": ["a learned potential's quench at 0.5 K/ps in LAMMPS, 4 melts to a run, 4 runs (400 atoms): 6,860 to 7,978 s each on 4 vCPUs (AMD EPYC).", "a learned potential's quench of 6 small cells in LAMMPS (81 atoms): 274 s on 4 vCPUs (AMD EPYC).", "r²SCAN-D3 relaxation, 6 runs (78 to 81 atoms): 73 to 185 s each on 16 vCPUs (AMD EPYC, Intel Xeon).", "r²SCAN-D3 single point, 6 runs (78 to 81 atoms): 6 to 14 s each on 16 vCPUs (AMD EPYC, Intel Xeon).", "HSE06 single point, 6 runs (78 to 81 atoms): 16 to 42 s each on 16 vCPUs (AMD EPYC, Intel Xeon)."]}